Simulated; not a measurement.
{"formula": "Ni2TiGe", "space_group": "P6_3/mmc", "property": "plasma frequency and Fermi velocity", "method": {"name": "r²SCAN", "program": "The DFT code and BoltzTraP2 26.3.1", "known_error": "In our tests on 28 metals, its plasma frequencies missed the measured ones by 13% in the median and were mostly too high, most of all in the magnets Fe and FeSn, at 1.7 and 2.6 times the measured."}, "notes": ["BoltzTraP2 interpolated the bands from 7146 irreducible k-points. The sums over the Fermi surface are at 300 K, without spin–orbit coupling. The plasma frequency is Drude's, unscreened. All electrons are taken to have one mean free path λ, which isn't calculated. Correlations that make electrons heavier are left out."], "values": {"plasma_frequency_eV": 3.17, "rms_fermi_velocity_1e5_m_per_s": 2.38, "resistivity_times_mean_free_path_1e-16_ohm_m2": 14.5, "lowest_plasma_frequency_eV": 2.09, "highest_plasma_frequency_eV": 3.6, "resistivity_times_mean_free_path_along_best_axis_1e-16_ohm_m2": 12.4, "resistivity_times_mean_free_path_along_worst_axis_1e-16_ohm_m2": 22.3}, "structure": {"cell": {"a": 3.947, "c": 7.656}, "sites": [["Ni", "4f", "1/3", "2/3", 0.5869], ["Ti", "2c", "1/3", "2/3", 0.25], ["Ge", "2a", 0, 0, 0]], "relaxed_in": "r²SCAN", "starting_structure": "a guess, made by putting other elements into a known structure and scaling its cell"}, "ground_state": {"method": "r²SCAN", "program": "dft", "energy_above_hull_meV_per_atom": 44, "magnetic_order": "none"}, "notes_on_the_results": {"notes": ["The plasma frequency is 3.60 eV in the ab plane and 2.09 along c, with a root mean square of 3.17. On their own k-mesh, these sums have 0.88 states per eV and atom at the Fermi level.", "The resistivity times λ is 12.4 × 10⁻¹⁶ Ω m² in the ab plane and 22.3 along c, with a harmonic mean of 14.5."]}, "run_times": {"this_property": ["r²SCAN single point with band energies, 2 runs (8 atoms, 500 k-points): 14 s (bands at 76 k-points) and 18 s (bands at 165 k-points) on 4 vCPUs (Intel Xeon).", "r²SCAN single point with band energies, 22 runs (8 atoms, 500 k-points): from 8 s (bands at 320 k-points) to 42 s (bands at 650 k-points) on 16 vCPUs (Intel Xeon), summing to 5.7 min.", "BoltzTraP2, band interpolation and Boltzmann transport, 5 runs (8 atoms, 6 bands): from 4 s (76 irreducible k-points) to 64 s (2,600 irreducible k-points) on 4 vCPUs (AMD EPYC), summing to 92 s.", "BoltzTraP2, band interpolation and Boltzmann transport (8 atoms, 6 bands, 7,146 irreducible k-points): 8.4 min on 32 vCPUs (AMD EPYC).", "Together these used 6.1 vCPU-hours."]}}